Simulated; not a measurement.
{"series": "Diffusion of the Si vacancy along interfaces of CoSi2 (fluorite)", "what_changes": "the liner or cap", "about": "These values are gathered from the members' own records, and the series may have further members that aren't given here. A pair of members is compared in the methods that have both. The methods disagree on it if two put it in opposite orders, each by more than any stated margin, and it's otherwise too close to tell if one is within that margin. Signs are counted likewise. A percentage is null where the mean size is within the margin. Agreement between methods doesn't show that they're right.", "quantities": [{"quantity": "migration barrier in the easiest direction, in eV", "methods_and_checks": [{"for": ["coincidence interface of Si-terminated CoSi2(111) with N-terminated WC-type TaN(0001)", "coincidence interface of Si-terminated CoSi2(111) with N-terminated wurtzite AlN(000-1)", "coincidence interface of Si-terminated CoSi2(111) with Ru(0001)", "coincidence interface of Si-terminated CoSi2(111) with Si-terminated 3C-SiC(111)", "coincidence interface of Si-terminated CoSi2(111) with Ta-terminated WC-type TaN(0001)", "coincidence interface of Si-terminated CoSi2(111) with Ti(0001)", "coincidence interface of Si-terminated CoSi2(111) with bcc Ta(110)", "coincidence interface of Si-terminated CoSi2(111) with β-Si3N4(0001)"], "about": "r²SCAN forms and saddles in the DFT code, from a learned potential's search, with the other methods as single points on those structures, scaled to their own lattices. They're at 0 K, with one defect in a small periodic cell. Each migration barrier counts from the lowest state in its own cell, so an interface that binds the mover can have a higher one than the crystal and still carry more. A migration barrier leaves out the cost of forming the defect. Antisites weren't sought beside a guest, while one of the host's own defects stands for any small group that was found with that atom less or more. Guests weren't tried inside the liner or cap. This sort missed its lab check, of activation energies along wires' interfaces. Differences between liners or caps were off by 0.39 eV, or 128% of their measured size. Real liners and caps are often amorphous, and ours are crystals. "}, {"for": ["coincidence interface of Si-terminated CoSi2(111) with two sheets of graphene"], "about": "r²SCAN+rVV10 forms and saddles in the DFT code, from a learned potential's search, with the other methods as single points on those structures, scaled to their own lattices. They're at 0 K, with one defect in a small periodic cell. Each migration barrier counts from the lowest state in its own cell, so an interface that binds the mover can have a higher one than the crystal and still carry more. A migration barrier leaves out the cost of forming the defect. Antisites weren't sought beside a guest, while one of the host's own defects stands for any small group that was found with that atom less or more. Guests weren't tried inside the liner or cap. This sort missed its lab check, of activation energies along wires' interfaces. Differences between liners or caps were off by 0.39 eV, or 128% of their measured size. Real liners and caps are often amorphous, and ours are crystals. "}], "members": [{"member": "coincidence interface of Si-terminated CoSi2(111) with N-terminated WC-type TaN(0001)", "note": "At the interface its lowest form is Co on Si and an empty site of Co, which in r²SCAN is 0.11 eV under the lowest listed one with no antisite. For the Si vacancy, at the interface: in this narrow cell it can travel through its periodic image, by a closed row of displaced atoms or by leaving a part of itself behind, which is no lone defect's route. Such forms, and the hops whose proposed paths do so, were set aside. ", "r²SCAN": 2.02, "PBEsol": 2.08, "RPBE": 1.78}, {"member": "coincidence interface of Si-terminated CoSi2(111) with N-terminated wurtzite AlN(000-1)", "r²SCAN": 1.9, "PBEsol": 1.73, "RPBE": 1.7}, {"member": "coincidence interface of Si-terminated CoSi2(111) with Ru(0001)", "r²SCAN": 1.51, "PBEsol": 1.3, "RPBE": 1.15}, {"member": "coincidence interface of Si-terminated CoSi2(111) with Si-terminated 3C-SiC(111)", "r²SCAN": 1.55, "PBEsol": 1.47, "RPBE": 1.39}, {"member": "coincidence interface of Si-terminated CoSi2(111) with Ta-terminated WC-type TaN(0001)", "note": "For the Si vacancy, at the interface: in this narrow cell it can travel through its periodic image, by a closed row of displaced atoms or by leaving a part of itself behind, which is no lone defect's route. Such forms, and the hops whose proposed paths do so, were set aside. ", "r²SCAN": 2.27, "PBEsol": 2.02, "RPBE": 1.89}, {"member": "coincidence interface of Si-terminated CoSi2(111) with Ti(0001)", "note": "For the Si vacancy, at the interface: the host can rebuild around it into a structure that is 0.93 eV lower in r²SCAN, at the relaxations' settings. That was set aside, so its forms here are only metastable, and a route through rebuilt ones might have a lower top. For the Si vacancy, at the interface: in r²SCAN, the cell without the defect is magnetic, which may be an artefact. For the Si vacancy, at the interface: the final single point at its lowest form is magnetic, which lowers it by 0.26 eV in r²SCAN, and it wasn't relaxed in that state. For the Si vacancy, at the interface: the final single point at its highest point along [-101] is magnetic, which lowers it by 0.27 eV in r²SCAN, and it wasn't relaxed in that state.", "r²SCAN": 1.6, "PBEsol": 1.38, "RPBE": 1.35}, {"member": "coincidence interface of Si-terminated CoSi2(111) with bcc Ta(110)", "r²SCAN": 2.25, "PBEsol": 2.04, "RPBE": 1.86}, {"member": "coincidence interface of Si-terminated CoSi2(111) with two sheets of graphene", "note": "For the Si vacancy, at the interface: in RPBE+D4, the program warns that its dispersion energy at its highest point along [-101] may not compare with other structures'.", "r²SCAN+rVV10": 1.46, "rev-vdW-DF2": 1.22, "RPBE+D4": 1.41}, {"member": "coincidence interface of Si-terminated CoSi2(111) with β-Si3N4(0001)", "note": "This cell is only 7.5 Å wide, so its energies depend on the coverage. ", "r²SCAN": 1.42, "PBEsol": 1.26, "RPBE": 1.23}], "agreement": {"margin": 0.05, "all methods": {"on_each_member's_sign": {"agree": 9, "disagree": 0}, "on_each_pair's_order": {"agree": 22, "disagree": 2, "too_close_to_tell": 4}}, "PBEsol against r²SCAN": {"on_each_member's_sign": {"agree": 8, "disagree": 0}, "on_each_pair's_order": {"agree": 22, "disagree": 1, "too_close_to_tell": 5}, "mean_difference": -0.155, "mean_absolute_difference_as_percent_of_the_mean_size": 9.4, "mean_absolute_difference_in_changes_between_members_as_percent_of_their_mean_size": 26.9}, "RPBE against r²SCAN": {"on_each_member's_sign": {"agree": 8, "disagree": 0}, "on_each_pair's_order": {"agree": 24, "disagree": 1, "too_close_to_tell": 3}, "mean_difference": -0.271, "mean_absolute_difference_as_percent_of_the_mean_size": 14.9, "mean_absolute_difference_in_changes_between_members_as_percent_of_their_mean_size": 26.8}}}, {"quantity": "segregation energy of the lowest state, in eV (negative where it's bound)"}, {"quantity": "migration barrier in the easiest direction less the perfect crystal's, in eV"}, {"quantity": "activation energy of that mover's dilute flux in the easiest direction less the perfect crystal's, in eV (with the segregation energy counted)", "methods_and_checks": [{"for": ["coincidence interface of Si-terminated CoSi2(111) with N-terminated WC-type TaN(0001)", "coincidence interface of Si-terminated CoSi2(111) with N-terminated wurtzite AlN(000-1)", "coincidence interface of Si-terminated CoSi2(111) with Ru(0001)", "coincidence interface of Si-terminated CoSi2(111) with Si-terminated 3C-SiC(111)", "coincidence interface of Si-terminated CoSi2(111) with Ta-terminated WC-type TaN(0001)", "coincidence interface of Si-terminated CoSi2(111) with Ti(0001)", "coincidence interface of Si-terminated CoSi2(111) with bcc Ta(110)"], "about": "r²SCAN forms and saddles in the DFT code, from a learned potential's search, with the other methods as single points on those structures, scaled to their own lattices. They're at 0 K, with one defect in a small periodic cell. Each migration barrier counts from the lowest state in its own cell, so an interface that binds the mover can have a higher one than the crystal and still carry more. A migration barrier leaves out the cost of forming the defect. Antisites weren't sought beside a guest, while one of the host's own defects stands for any small group that was found with that atom less or more. Guests weren't tried inside the liner or cap. This sort missed its lab check, of activation energies along wires' interfaces. Differences between liners or caps were off by 0.39 eV, or 128% of their measured size. Real liners and caps are often amorphous, and ours are crystals. The perfect crystal's energy, from which a segregation energy counts, is corrected to a cell of 324 sites, by r²SCAN's change there, in every method. "}, {"for": ["coincidence interface of Si-terminated CoSi2(111) with two sheets of graphene"], "about": "r²SCAN+rVV10 forms and saddles in the DFT code, from a learned potential's search, with the other methods as single points on those structures, scaled to their own lattices. They're at 0 K, with one defect in a small periodic cell. Each migration barrier counts from the lowest state in its own cell, so an interface that binds the mover can have a higher one than the crystal and still carry more. A migration barrier leaves out the cost of forming the defect. Antisites weren't sought beside a guest, while one of the host's own defects stands for any small group that was found with that atom less or more. Guests weren't tried inside the liner or cap. This sort missed its lab check, of activation energies along wires' interfaces. Differences between liners or caps were off by 0.39 eV, or 128% of their measured size. Real liners and caps are often amorphous, and ours are crystals. The perfect crystal's energy, from which a segregation energy counts, is corrected to a cell of 324 sites, by r²SCAN's change there, in every method. "}, {"for": ["coincidence interface of Si-terminated CoSi2(111) with β-Si3N4(0001)"], "about": "r²SCAN forms and saddles in the DFT code, from a learned potential's search, with the other methods as single points on those structures, scaled to their own lattices. They're at 0 K, with one defect in a small periodic cell. Each migration barrier counts from the lowest state in its own cell, so an interface that binds the mover can have a higher one than the crystal and still carry more. A migration barrier leaves out the cost of forming the defect. Antisites weren't sought beside a guest, while one of the host's own defects stands for any small group that was found with that atom less or more. Guests weren't tried inside the liner or cap. This sort missed its lab check, of activation energies along wires' interfaces. Differences between liners or caps were off by 0.39 eV, or 128% of their measured size. Real liners and caps are often amorphous, and ours are crystals. "}], "members": [{"member": "coincidence interface of Si-terminated CoSi2(111) with N-terminated WC-type TaN(0001)", "note": "At the interface its lowest form is Co on Si and an empty site of Co, which in r²SCAN is 0.11 eV under the lowest listed one with no antisite. For the Si vacancy, at the interface: in this narrow cell it can travel through its periodic image, by a closed row of displaced atoms or by leaving a part of itself behind, which is no lone defect's route. Such forms, and the hops whose proposed paths do so, were set aside. ", "r²SCAN": -1.17, "PBEsol": -1.2, "RPBE": -1.0}, {"member": "coincidence interface of Si-terminated CoSi2(111) with N-terminated wurtzite AlN(000-1)", "r²SCAN": -1.99, "PBEsol": -1.76, "RPBE": -1.73}, {"member": "coincidence interface of Si-terminated CoSi2(111) with Ru(0001)", "r²SCAN": -0.89, "PBEsol": -0.91, "RPBE": -0.81}, {"member": "coincidence interface of Si-terminated CoSi2(111) with Si-terminated 3C-SiC(111)", "r²SCAN": -1.06, "PBEsol": -0.98, "RPBE": -0.84}, {"member": "coincidence interface of Si-terminated CoSi2(111) with Ta-terminated WC-type TaN(0001)", "note": "For the Si vacancy, at the interface: in this narrow cell it can travel through its periodic image, by a closed row of displaced atoms or by leaving a part of itself behind, which is no lone defect's route. Such forms, and the hops whose proposed paths do so, were set aside. ", "r²SCAN": -1.22, "PBEsol": -1.28, "RPBE": -1.03}, {"member": "coincidence interface of Si-terminated CoSi2(111) with Ti(0001)", "note": "For the Si vacancy, at the interface: the host can rebuild around it into a structure that is 0.93 eV lower in r²SCAN, at the relaxations' settings. That was set aside, so its forms here are only metastable, and a route through rebuilt ones might have a lower top. For the Si vacancy, at the interface: in r²SCAN, the cell without the defect is magnetic, which may be an artefact. For the Si vacancy, at the interface: the final single point at its lowest form is magnetic, which lowers it by 0.26 eV in r²SCAN, and it wasn't relaxed in that state. For the Si vacancy, at the interface: the final single point at its highest point along [-101] is magnetic, which lowers it by 0.27 eV in r²SCAN, and it wasn't relaxed in that state.", "r²SCAN": -1.11, "PBEsol": -1.01, "RPBE": -0.79}, {"member": "coincidence interface of Si-terminated CoSi2(111) with bcc Ta(110)", "r²SCAN": -1.1, "PBEsol": -1.16, "RPBE": -0.97}, {"member": "coincidence interface of Si-terminated CoSi2(111) with two sheets of graphene", "note": "For the Si vacancy, at the interface: in RPBE+D4, the program warns that its dispersion energy at its highest point along [-101] may not compare with other structures'.", "r²SCAN+rVV10": -1.27, "rev-vdW-DF2": -0.98, "RPBE+D4": -1.47}, {"member": "coincidence interface of Si-terminated CoSi2(111) with β-Si3N4(0001)", "note": "This cell is only 7.5 Å wide, so its energies depend on the coverage. ", "r²SCAN": -0.96, "PBEsol": -0.93, "RPBE": -0.8}], "agreement": {"margin": 0.05, "all methods": {"on_each_member's_sign": {"agree": 9, "disagree": 0}, "on_each_pair's_order": {"agree": 18, "disagree": 0, "too_close_to_tell": 10}}, "PBEsol against r²SCAN": {"on_each_member's_sign": {"agree": 8, "disagree": 0}, "on_each_pair's_order": {"agree": 21, "disagree": 0, "too_close_to_tell": 7}, "mean_difference": 0.0338, "mean_absolute_difference_as_percent_of_the_mean_size": 6.4, "mean_absolute_difference_in_changes_between_members_as_percent_of_their_mean_size": 34.4}, "RPBE against r²SCAN": {"on_each_member's_sign": {"agree": 8, "disagree": 0}, "on_each_pair's_order": {"agree": 18, "disagree": 0, "too_close_to_tell": 10}, "mean_difference": 0.191, "mean_absolute_difference_as_percent_of_the_mean_size": 16.1, "mean_absolute_difference_in_changes_between_members_as_percent_of_their_mean_size": 27.1}}}]}